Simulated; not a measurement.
{"series": "The slip by 1/2[1 -1 0] on (1 1 1), in the shuffle set in zinc-blende InP, by free carriers", "what_changes": "the free carriers", "about": "These values are gathered from the members' own records, and the series may have further members that aren't given here. A pair of members is compared in the methods that have both. The methods disagree on it if two put it in opposite orders, each by more than any stated margin, and it's otherwise too close to tell if one is within that margin. Signs are counted likewise. A percentage is null where the mean size is within the margin. Agreement between methods doesn't show that they're right.", "quantities": [{"quantity": "the highest energy on the straight path, in mJ/m²", "methods_and_checks": [{"for": ["10×10²⁰ free electrons per cm³", "2×10²⁰ free electrons per cm³", "2×10²⁰ free holes per cm³", "10×10²⁰ free holes per cm³"], "about": "r²SCAN relaxed a member in the DFT code, with plane waves and PAW, and any other functional is a single point on that structure, scaled to its own volume but for HSE06 and TASK. The carriers have a uniform background of opposite charge in place of dopants, in the neutral crystal's lattice. The smearing weakens their binding, and a deep level can draw only on the carriers of this short cell. The energy of slip hasn't been checked against measurements. The effect of strain or of carriers hasn't been checked against measurements."}, {"for": ["none"], "about": "r²SCAN relaxed a member in the DFT code, with plane waves and PAW, and any other functional is a single point on that structure, scaled to its own volume but for HSE06 and TASK. The energy of slip hasn't been checked against measurements."}], "members": [{"member": "10×10²⁰ free electrons per cm³", "r2SCAN": 768.0, "HSE06": 808.0, "PBEsol": 678.0, "LDA": 696.0}, {"member": "2×10²⁰ free electrons per cm³", "r2SCAN": 978.0, "HSE06": 1027.0, "PBEsol": 864.0, "LDA": 893.0}, {"member": "none", "r2SCAN": 1016.0, "HSE06": 1064.0, "PBEsol": 899.0, "LDA": 932.0}, {"member": "2×10²⁰ free holes per cm³", "r2SCAN": 1012.0, "HSE06": 1057.0, "PBEsol": 897.0, "LDA": 931.0}, {"member": "10×10²⁰ free holes per cm³", "r2SCAN": 974.0, "HSE06": 1014.0, "PBEsol": 863.0, "LDA": 899.0}], "agreement": {"margin": 5.0, "all methods": {"on_each_member's_sign": {"agree": 5, "disagree": 0}, "on_each_pair's_order": {"agree": 8, "disagree": 1, "too_close_to_tell": 1}}, "HSE06 against r2SCAN": {"on_each_member's_sign": {"agree": 5, "disagree": 0}, "on_each_pair's_order": {"agree": 8, "disagree": 0, "too_close_to_tell": 2}, "mean_difference": 44.4, "mean_absolute_difference_as_percent_of_the_mean_size": 4.7, "mean_absolute_difference_in_changes_between_members_as_percent_of_their_mean_size": 4.9}, "PBEsol against r2SCAN": {"on_each_member's_sign": {"agree": 5, "disagree": 0}, "on_each_pair's_order": {"agree": 8, "disagree": 0, "too_close_to_tell": 2}, "mean_difference": -109.0, "mean_absolute_difference_as_percent_of_the_mean_size": 11.5, "mean_absolute_difference_in_changes_between_members_as_percent_of_their_mean_size": 10.9}, "LDA against r2SCAN": {"on_each_member's_sign": {"agree": 5, "disagree": 0}, "on_each_pair's_order": {"agree": 8, "disagree": 0, "too_close_to_tell": 2}, "mean_difference": -79.4, "mean_absolute_difference_as_percent_of_the_mean_size": 8.4, "mean_absolute_difference_in_changes_between_members_as_percent_of_their_mean_size": 6.6}}}, {"quantity": "the highest energy on the path that relaxes sideways, in mJ/m²", "methods_and_checks": [{"for": ["10×10²⁰ free electrons per cm³", "2×10²⁰ free electrons per cm³", "2×10²⁰ free holes per cm³", "10×10²⁰ free holes per cm³"], "about": "r²SCAN relaxed a member in the DFT code, with plane waves and PAW, and any other functional is a single point on that structure, scaled to its own volume but for HSE06 and TASK. The carriers have a uniform background of opposite charge in place of dopants, in the neutral crystal's lattice. The smearing weakens their binding, and a deep level can draw only on the carriers of this short cell. The energy of slip hasn't been checked against measurements. The effect of strain or of carriers hasn't been checked against measurements."}, {"for": ["none"], "about": "r²SCAN relaxed a member in the DFT code, with plane waves and PAW, and any other functional is a single point on that structure, scaled to its own volume but for HSE06 and TASK. The energy of slip hasn't been checked against measurements."}], "members": [{"member": "10×10²⁰ free electrons per cm³", "r2SCAN": 614.0, "HSE06": 660.0, "PBEsol": 522.0, "LDA": 532.0}, {"member": "2×10²⁰ free electrons per cm³", "r2SCAN": 856.0, "HSE06": 911.0, "PBEsol": 747.0, "LDA": 771.0}, {"member": "none", "r2SCAN": 904.0, "HSE06": 958.0, "PBEsol": 792.0, "LDA": 822.0}, {"member": "2×10²⁰ free holes per cm³", "r2SCAN": 901.0, "HSE06": 953.0, "PBEsol": 791.0, "LDA": 821.0}, {"member": "10×10²⁰ free holes per cm³", "r2SCAN": 875.0, "HSE06": 923.0, "PBEsol": 769.0, "LDA": 799.0}], "agreement": {"margin": 5.0, "all methods": {"on_each_member's_sign": {"agree": 5, "disagree": 0}, "on_each_pair's_order": {"agree": 9, "disagree": 0, "too_close_to_tell": 1}}, "HSE06 against r2SCAN": {"on_each_member's_sign": {"agree": 5, "disagree": 0}, "on_each_pair's_order": {"agree": 9, "disagree": 0, "too_close_to_tell": 1}, "mean_difference": 51.0, "mean_absolute_difference_as_percent_of_the_mean_size": 6.1, "mean_absolute_difference_in_changes_between_members_as_percent_of_their_mean_size": 3.8}, "PBEsol against r2SCAN": {"on_each_member's_sign": {"agree": 5, "disagree": 0}, "on_each_pair's_order": {"agree": 9, "disagree": 0, "too_close_to_tell": 1}, "mean_difference": -106.0, "mean_absolute_difference_as_percent_of_the_mean_size": 12.7, "mean_absolute_difference_in_changes_between_members_as_percent_of_their_mean_size": 7.0}, "LDA against r2SCAN": {"on_each_member's_sign": {"agree": 5, "disagree": 0}, "on_each_pair's_order": {"agree": 9, "disagree": 0, "too_close_to_tell": 1}, "mean_difference": -81.0, "mean_absolute_difference_as_percent_of_the_mean_size": 9.8, "mean_absolute_difference_in_changes_between_members_as_percent_of_their_mean_size": 3.2}}}]}